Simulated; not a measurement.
{"formula": "RaTl3", "space_group": "P6_3/mmc", "property": "Bader charges", "method": {"name": "r²SCAN, with Bader's analysis of the density", "program": "our DFT code", "known_error": "In our tests on over 100 crystals, our DFT code's and VASP's mean charges of an element differed by 0.01 e in the median, and by about 0.3 e at most, in perchlorates, where our DFT code's match a calculation with all the electrons."}, "notes": ["A Bader charge is not an oxidation state: in a salt it's usually smaller, and in an alloy it also counts how the atoms share the space.", "Our own script averages the atoms' charges, and gives any maximum of the density on a bond between two like atoms of a non-metal or metalloid to those atoms.", "Electrons between the atoms, as in an electride, count as an atom's unless the density has a maximum there.", "The values leave out spin–orbit coupling.", "The remaining notes are on the crystal's structure and ground state.", "Rough estimates, from structures that learned potentials relaxed, put some other structures of this formula higher, and DFT didn't calculate them.", "Nearly all the compounds of Ra from which the hull is built are copies of like elements' compounds, so a missing competing phase is likelier than usual."], "structure": {"cell": {"a": 7.972, "c": 5.188}, "sites": [["Ra", "2c", "1/3", "2/3", 0.25], ["Tl", "6h", 0.8581, 0.7162, 0.25]], "relaxed_in": "r²SCAN", "starting_structure": "a guess, made by putting other elements into another crystal's structure, with its cell estimated from like compounds, by learned potentials and a fit to DFT's volumes"}, "values": {"mean_charges_e": {"Ra": 1.27, "Tl": -0.42}, "mean_basin_volumes_Å3": {"Ra": 35.3, "Tl": 35.8}}, "ground_state": {"method": "r²SCAN", "program": "our DFT code", "energy_above_hull_meV_per_atom": 12, "magnetic_order": "none"}, "run_times": {"this_property": ["Our DFT code, r²SCAN single point with Bader charges (8 atoms, 490 k-points): 53 s on 4 vCPUs (Intel Xeon)."]}}